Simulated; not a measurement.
{"material": "P6₃/mmc Co(0001) on F-43m GaSb(110)", "family": "metals on semiconductors and insulators", "design": {"substrate": "GaSb", "film": "Co", "fit": 1}, "method": "One abrupt interface between two stoichiometric slabs in vacuum, at 0 K, with the film strained to the substrate. Indices are on the axes of each space group's standard setting. Each crystal was relaxed beforehand in r²SCAN+rVV10 in VASP. The learned potential PET-MAD ranked its faces and endings, and with D3 chose the arrangement, and but for magnetic metals and some other magnets set the film's thinning and inner displacements and each slab's far face, which DFT holds as they are. r²SCAN+rVV10 in our DFT code (PAW, 480 eV, dipole correction) relaxed up to 6 Å on each side of the interface, and the same atoms of each slab alone, for up to three pairs of endings. The values are those of the pair with the highest work of separation less the cost of its two cuts, which is the potential's less what the bare slabs gain in DFT. Band edges are those of the unstrained bulk crystals in HSE06, plus any spin–orbit shift from r²SCAN in VASP, lined up by the atoms' potentials in each slab's middle, and followed to the interface along any field there.", "check_against_measurements": {"summary": "The barriers were compared with published measurements on 249 pairs, whatever face was measured and with a pair's two barriers related by its measured gap, and were 0.45 eV off for electrons and 0.53 for holes (root mean square), with the largest misses on wide gaps. Their differences between two substrates under one metal beat predicting none, though for electrons only narrowly without the gaps of over 5 eV, but those between two metals on one substrate didn't: they were 0.44 eV off against 0.38, though 70% of those measured at 0.2 eV or more had the right sign. The works were compared with those of 62 pairs, mostly from liquid drops on ceramics or glass and then raised by 28% (the median by which the solid metals' calculated surface energies exceed their liquids' measured surface tensions), and were 0.76 J/m² too high on average, most of all on nitrides, SiC and diamond, and their differences were worse than predicting none (1.04 against 0.54 J/m²). The dipole is unchecked. Where two metals' barriers were calculated to differ by 0.65 eV or more, the measured difference was typically a third of that, so a ranking of metals is the calculation's, and may not hold in real contacts. The 25 electron barriers that were calculated at 0.6 eV or less, with 1.5 eV or more for holes, were 0.5 eV too low on average. About a fifth of the library was added after this comparison: most of its magnets, ordered alloys and semimetals, every crystal of over 24 atoms, and those with Pr, Nd or a noble gas. Eleven electron barriers with those metals, seven of them Cr's, were then 0.77 eV off, or 0.43 without Cr on BN, which was 2.2 eV too low. Three more were stopped unfinished.", "properties": {"electron barrier": {"bar": "missed, with an error in a change of substrate of 0.63 eV, against a bar of 0.40 and 1.31 for predicting no change", "least_change_taken_as_resolved": "0.65 eV"}, "hole barrier": {"bar": "missed, with an error in a change of substrate of 0.80 eV, against a bar of 0.40 and 1.71 for predicting no change", "least_change_taken_as_resolved": "0.8 eV"}}, "failed": {"a barrier's change between two metals on one substrate": "an error of 0.44 eV, against a bar of 0.40 and 0.38 for predicting no change", "work of separation": "an error in a change of 1.04 J/m², against a bar of 0.45 and 0.54 for predicting no change"}}, "known_limit": "Against measurements of liquid metals on crystals with a gap, this method's works of separation did worse than predicting no change. They are those of ideal, clean faces, and can be many times the measured ones, above all on diamond, SiC and nitrides. Our DFT code often warns that a k-mesh, which is shifted off Γ, lacks the crystal's symmetry. For 107 bulk crystals with that warning, the HSE06 gaps were within 0.1 eV of VASP's. Its effect on the slabs is untested.", "warnings": ["Nothing tests how far the two crystals would react in time, or whether this interface could be grown. Other faces, endings or oxygen contents can give very different values."], "substrate": {"formula": "GaSb", "space_group": "F-43m", "lattice_lengths_A": [6.11, 6.11, 6.11], "face": "(110)", "cells_in_the_ending": 1, "outer_planes_before_relaxing": "GaSb, GaSb at 2.2 Å", "on_the_relaxed_bare_face": "each element's outermost atom lies at a depth of 0.0 Å for Sb and 0.8 Å for Ga", "hse06_gap_eV": 0.61, "r2scan_rvv10_gap_without_spin_orbit_coupling_eV": 0.49, "spin_orbit_coupling_included": true, "bare_ionisation_energy_eV": 4.56, "bare_electron_affinity_eV": 3.95}, "film": {"formula": "Co", "space_group": "P6_3/mmc", "lattice_lengths_A": [2.466, 2.466, 4.003], "face": "(0001)", "cells_in_the_ending": 1, "outer_planes_before_relaxing": "Co, Co at 2.0 Å", "note": "The lattice lengths are the unstrained crystal's, and the bare levels the strained film's.", "bare_work_function_eV": 5.07}, "fit": "10 cells of Co(0001) on 2 of GaSb(110), with [1-100] along [1-10], in 52.8 Å² and 104 atoms; the film is strained by +1.1% and −0.9% in the plane and −0.1% along its normal", "values": {"electron_barrier_eV": 0.4, "hole_barrier_eV": 0.22, "work_of_separation_J_per_m2": 1.96, "shortest_distance_across_A": 2.41, "interface_dipole_eV": 0.73}, "standard_errors": {}, "definitions": {"electron_barrier_eV": "The substrate's conduction edge less the Fermi level.", "hole_barrier_eV": "The Fermi level less the substrate's valence edge.", "work_of_separation_J_per_m2": "The energy to part the interface into two relaxed slabs, with the film still strained.", "shortest_distance_across_A": "The shortest distance between an atom of the substrate and one of the film.", "interface_dipole_eV": "How far joining raises the film's levels against the substrate's, from where a common vacuum level puts them."}, "search": ["the learned potential PET-MAD, with D3's dispersion, relaxed 32 placings, and has a work of separation of 2.60 J/m² for this one", "GaSb ends, before relaxing and in one cell of its face, in GaSb, GaSb at 2.2 Å", "Co ends, before relaxing and in one cell of its face, in Co, Co at 2.0 Å", "the potential has no spin, and was given Ni in place of Co", "in the search, ferromagnetic Co kept its bulk's structure throughout"], "other_endings": [], "bonding": "shortest distance across 2.41 Å (Co–Ga, the film's atom first); contacts within 1.17 times their covalent radii and 0.7 Å of both atoms' shortest: Co–Ga 11.4 per nm² at 2.41–2.82 Å, Co–Sb 11.4 per nm² at 2.54–2.78 Å", "structure": {"cell_A": [[4.32, 0.0, 0.0], [0.0, 12.219, 0.0], [0.0, 0.0, 48.0]], "symbols": "Ga Sb Ga Sb Ga Sb Ga Sb Ga Sb Ga Sb Ga Sb Ga Sb Ga Sb Ga Sb Ga Sb Ga Sb Ga Sb Ga Sb Ga Sb Ga Sb Ga Sb Ga Sb Ga Sb Ga Sb Ga Sb Ga Sb Co Co Co Co Co Co Co Co Co Co Co Co Co Co Co Co Co Co Co Co Co Co Co Co Co Co Co Co Co Co Co Co Co Co Co Co Co Co Co Co Co Co Co Co Co Co Co Co Co Co Co Co Co Co Co Co Co Co Co Co", "substrate_atoms": 44, "positions_from_the_learned_potential_A": [[4.31, 0.46, 7.78], [2.15, 1.74, 7.0], [2.16, 3.03, 9.34], [0.0, 4.57, 9.47], [0.0, 0.01, 11.61], [2.16, 1.55, 11.58], [2.16, 3.05, 13.76], [0.0, 4.58, 13.76], [0.0, 0.0, 15.92], [2.16, 1.53, 15.92], [2.16, 3.05, 18.08], [0.0, 4.58, 18.08], [0.0, 0.0, 20.24], [2.16, 1.53, 20.24], [2.16, 3.05, 22.4], [0.0, 4.58, 22.4], [4.31, 0.03, 24.54], [2.14, 1.53, 24.56], [2.04, 3.11, 26.67], [4.19, 4.62, 26.71], [0.2, 11.6, 29.17], [1.86, 1.8, 29.0], [4.31, 6.57, 7.78], [2.15, 7.85, 7.0], [2.16, 9.14, 9.34], [0.0, 10.68, 9.47], [0.0, 6.12, 11.61], [2.16, 7.66, 11.58], [2.16, 9.16, 13.76], [0.0, 10.69, 13.76], [0.0, 6.11, 15.92], [2.16, 7.64, 15.92], [2.16, 9.16, 18.08], [0.0, 10.69, 18.08], [0.0, 6.11, 20.24], [2.16, 7.64, 20.24], [2.16, 9.16, 22.4], [0.0, 10.69, 22.4], [4.28, 6.14, 24.52], [2.13, 7.63, 24.57], [2.22, 9.2, 26.67], [0.05, 10.73, 26.71], [3.98, 5.48, 29.17], [2.37, 7.91, 29.01], [3.92, 10.35, 41.0], [3.2, 11.57, 39.0], [3.92, 10.35, 37.0], [3.2, 11.57, 35.0], [3.92, 10.35, 33.0], [3.2, 11.57, 31.0], [3.92, 0.57, 41.0], [3.2, 1.8, 39.0], [3.92, 0.57, 37.0], [3.2, 1.8, 35.0], [3.92, 0.57, 33.0], [3.2, 1.8, 31.0], [1.76, 11.57, 41.0], [1.03, 0.57, 39.0], [1.76, 11.57, 37.0], [1.03, 0.57, 35.0], [1.76, 11.57, 33.0], [1.03, 0.57, 31.0], [3.92, 3.02, 41.0], [3.2, 4.24, 39.0], [3.92, 3.02, 37.0], [3.2, 4.24, 35.0], [3.92, 3.02, 33.0], [3.2, 4.24, 31.0], [1.76, 1.8, 41.0], [1.03, 3.02, 39.0], [1.76, 1.8, 37.0], [1.03, 3.02, 35.0], [1.76, 1.8, 33.0], [1.03, 3.02, 31.0], [3.92, 5.46, 41.0], [3.2, 6.68, 39.0], [3.92, 5.46, 37.0], [3.2, 6.68, 35.0], [3.92, 5.46, 33.0], [3.2, 6.68, 31.0], [1.76, 4.24, 41.0], [1.03, 5.46, 39.0], [1.76, 4.24, 37.0], [1.03, 5.46, 35.0], [1.76, 4.24, 33.0], [1.03, 5.46, 31.0], [3.92, 7.9, 41.0], [3.2, 9.13, 39.0], [3.92, 7.9, 37.0], [3.2, 9.13, 35.0], [3.92, 7.9, 33.0], [3.2, 9.13, 31.0], [1.76, 6.68, 41.0], [1.03, 7.9, 39.0], [1.76, 6.68, 37.0], [1.03, 7.9, 35.0], [1.76, 6.68, 33.0], [1.03, 7.9, 31.0], [1.76, 9.13, 41.0], [1.03, 10.35, 39.0], [1.76, 9.13, 37.0], [1.03, 10.35, 35.0], [1.76, 9.13, 33.0], [1.03, 10.35, 31.0]], "relaxed_positions_A": [[4.31, 0.46, 7.78], [2.15, 1.74, 7.0], [2.16, 3.03, 9.34], [0.0, 4.57, 9.47], [0.0, 0.01, 11.61], [2.16, 1.55, 11.58], [2.16, 3.05, 13.76], [0.0, 4.58, 13.76], [0.0, 0.0, 15.92], [2.16, 1.53, 15.92], [2.16, 3.05, 18.08], [0.0, 4.58, 18.08], [0.0, 0.0, 20.24], [2.16, 1.53, 20.24], [2.16, 3.05, 22.4], [0.0, 4.58, 22.4], [4.32, 0.01, 24.55], [2.15, 1.53, 24.55], [2.06, 3.1, 26.67], [4.23, 4.6, 26.72], [-0.02, 11.98, 29.01], [2.09, 1.55, 28.83], [4.31, 6.57, 7.78], [2.15, 7.85, 7.0], [2.16, 9.14, 9.34], [0.0, 10.68, 9.47], [0.0, 6.12, 11.61], [2.16, 7.66, 11.58], [2.16, 9.16, 13.76], [0.0, 10.69, 13.76], [0.0, 6.11, 15.92], [2.16, 7.64, 15.92], [2.16, 9.16, 18.08], [0.0, 10.69, 18.08], [0.0, 6.11, 20.24], [2.16, 7.64, 20.24], [2.16, 9.16, 22.4], [0.0, 10.69, 22.4], [4.29, 6.12, 24.55], [2.13, 7.64, 24.55], [2.2, 9.2, 26.66], [0.03, 10.71, 26.72], [4.26, 5.91, 29.0], [2.15, 7.69, 28.84], [3.93, 10.34, 41.01], [3.21, 11.56, 39.01], [3.93, 10.34, 37.01], [3.19, 11.56, 35.05], [3.91, 10.32, 32.98], [3.15, 11.53, 31.1], [3.93, 0.56, 41.01], [3.21, 1.78, 39.01], [3.93, 0.56, 37.01], [3.19, 1.79, 35.04], [3.94, 0.55, 33.01], [3.27, 1.79, 31.07], [1.76, 11.56, 41.01], [1.04, 0.56, 39.01], [1.76, 11.56, 37.01], [1.04, 0.57, 35.05], [1.75, 11.54, 33.01], [1.04, 0.54, 31.08], [3.93, 3.01, 41.01], [3.21, 4.23, 39.01], [3.93, 3.01, 37.01], [3.19, 4.23, 35.05], [3.98, 3.01, 32.98], [3.25, 4.21, 31.02], [1.76, 1.78, 41.01], [1.04, 3.01, 39.01], [1.76, 1.78, 37.01], [1.03, 3.01, 35.05], [1.8, 1.78, 32.98], [1.12, 3.02, 30.98], [3.93, 5.45, 41.01], [3.21, 6.67, 39.01], [3.93, 5.45, 37.01], [3.19, 6.67, 35.06], [3.94, 5.45, 32.99], [3.17, 6.66, 31.08], [1.76, 4.23, 41.01], [1.04, 5.45, 39.01], [1.76, 4.23, 37.01], [1.03, 5.45, 35.05], [1.8, 4.22, 32.98], [1.06, 5.41, 31.08], [3.93, 7.89, 41.01], [3.21, 9.12, 39.01], [3.93, 7.89, 37.01], [3.17, 9.12, 35.06], [3.89, 7.91, 33.0], [3.1, 9.12, 30.98], [1.76, 6.67, 41.01], [1.04, 7.89, 39.01], [1.76, 6.67, 37.01], [1.02, 7.89, 35.05], [1.76, 6.67, 33.01], [0.97, 7.89, 31.09], [1.76, 9.12, 41.01], [1.04, 10.34, 39.01], [1.76, 9.12, 37.01], [1.02, 10.34, 35.05], [1.74, 9.11, 32.98], [0.95, 10.33, 31.02]], "largest_force_eV_per_A": 0.043}, "run_times": ["structure search with the learned potential PET-MAD and D3 (104 atoms): 143 s on 16 vCPUs (AMD EPYC).", "r²SCAN+rVV10 potentials and edges of a bulk crystal in our DFT code (2 atoms): 4 s on 16 vCPUs (AMD EPYC).", "HSE06 band edges of a bulk crystal in our DFT code (2 atoms): 8 s on 16 vCPUs (AMD EPYC).", "r²SCAN+rVV10 relaxation of a slab in our DFT code, 3 runs (44 to 104 atoms): 51 to 2,631 s each on 16 vCPUs (Intel Xeon).", "r²SCAN+rVV10 single point of a slab in our DFT code (104 atoms): 642 s on 60 vCPUs (AMD EPYC).", "r²SCAN+rVV10 single point of a slab in our DFT code, 2 runs (44 to 60 atoms): 96 to 414 s each on 16 vCPUs (Intel Xeon)."]}